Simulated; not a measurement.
{"formula": "BaGe2O2N2", "space_group": "Pbcn", "property": "lattice thermal conductivity", "of": {"temperature_K": 300}, "method": {"name": "harmonic phonons by finite displacements in r²SCAN", "program": "Our DFT code for the forces and phonopy 4.13 for the interpolation, with our own scripts for the force constants and sums", "known_error": "In our tests of r²SCAN, 11 of 136 crystals with a measured structure had an imaginary mode, and in 7 crystals whose lowest mode was at 20i to 73i cm⁻¹, VASP's lay within 9 cm⁻¹ of it."}, "notes": ["The remaining notes are on the crystal's structure and ground state.", "The gap in r²SCAN is typically 20 to 30% too narrow, by our tests."], "values": {"conductivity_W_per_m_K": null}, "structure": {"cell": {"a": 14.937, "b": 5.467, "c": 5.028}, "sites": [["Ba", "4c", 0, 0.2385, 0.25], ["Ge", "8d", 0.1966, 0.3307, 0.691], ["O", "8d", 0.0873, 0.2419, 0.7561], ["N", "8d", 0.2115, 0.3572, 0.3266]], "relaxed_in": "r²SCAN", "starting_structure": "a guess, made by putting other elements into another crystal's structure, and relaxing or resizing it with learned potentials"}, "ground_state": {"method": "r²SCAN", "program": "our DFT code", "energy_above_hull_meV_per_atom": 1, "magnetic_order": "none"}, "notes_on_the_results": {"notes": ["No conductivity was calculated, since the Boltzmann equation needs every phonon to be real.", "There are imaginary modes at 2 of the 8 wavevectors that were calculated. The lowest calculated mode is 25i cm⁻¹ at Γ. It has 63% of its kinetic energy on Ge, 22% on O and 11% on N, and moves the atoms mostly along b. O moves furthest. So the crystal would probably distort at 0 K, unless zero-point motion prevents it. Heat can make such a structure stable, which harmonic phonons can't show."]}, "run_times": {"this_property": ["Our DFT code, r²SCAN single point (28 atoms, 64 k-points): 36 s on 4 vCPUs (Intel Xeon).", "Our DFT code, r²SCAN single point, 99 runs: from 11 s (28 atoms, 64 k-points) to 83 s (56 atoms, 32 k-points) on 16 vCPUs, summing to 71 min.", "Our DFT code, r²SCAN DFPT permittivity and Born charges with their ground state (28 atoms, 24 k-points, further k-points of its own for the field's response): 45 s on 16 vCPUs (Intel Xeon).", "phonopy, phonon spectrum and thermal properties from given force constants (28 atoms): 15 s on 4 vCPUs (Intel Xeon).", "phonopy, phonon density of states from given force constants (28 atoms): 2 s on 4 vCPUs (Intel Xeon).", "Together these used 19 vCPU-hours."]}}